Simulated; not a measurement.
{"material": "Fm-3m MnSe(100) on Pna2₁ CdP₂(100)", "family": "junctions of semiconductors and insulators", "design": {"substrate": "CdP2", "film": "MnSe", "fit": 1}, "method": "One abrupt interface between two stoichiometric slabs in vacuum, at 0 K, with the film strained to the substrate. Indices are on the axes of each space group's standard setting. Each crystal was relaxed beforehand in r²SCAN+rVV10 in VASP. The learned potential PET-MAD ranked its faces and endings, and with D3 chose the arrangement, and but for magnetic metals and some other magnets set the film's thinning and inner displacements and each slab's far face, which DFT holds as they are. r²SCAN+rVV10 in our DFT code (PAW, 480 eV, dipole correction) relaxed up to 6 Å on each side of the interface, and the same atoms of each slab alone, for up to three pairs of endings. The values are those of the pair with the highest work of separation less the cost of its two cuts, which is the potential's less what the bare slabs gain in DFT. Band edges are those of the unstrained bulk crystals in HSE06, plus any spin–orbit shift from r²SCAN in VASP, lined up by the atoms' potentials in each slab's middle, and followed to the interface along any field there.", "check_against_measurements": {"summary": "The valence offsets were compared with published measurements on 103 pairs, whatever face was measured, and the conduction offsets on 40, many of them derived from measured gaps. They were 0.91 and 0.93 eV off (root mean square). Half of the valence offsets were within 0.38 eV, but 19 missed by over 1 eV, and the worst by 3.9 eV. Sorted afterwards, those with a face that is said to be made neutral by a partly filled plane, or with a warning of a field, did no better than predicting no change, and those with a gap of over 6 eV were about 1.2 eV off. The work and the dipole are unchecked. About a fifth of the library was added after this comparison: most of its magnets, ordered alloys and semimetals, every crystal of over 24 atoms, and those with Pr, Nd or a noble gas.", "properties": {"valence offset": {"bar": "missed, with a mean error in a change of 0.92 eV, against a bar of 0.35 and 1.76 for predicting no change", "least_change_taken_as_resolved": "0.95 eV"}, "conduction offset": {"bar": "missed, with a mean error in a change of 0.70 eV, against a bar of 0.35 and 1.42 for predicting no change", "least_change_taken_as_resolved": "0.95 eV"}}}, "known_limit": "Our DFT code often warns that a k-mesh, which is shifted off Γ, lacks the crystal's symmetry. For 107 bulk crystals with that warning, the HSE06 gaps were within 0.1 eV of VASP's. Its effect on the slabs is untested.", "warnings": ["HSE06 can miss a magnet's gap by over 1 eV. It makes those of iron(III)'s and chromium(III)'s oxides too wide, and those of manganese(II)'s compounds too narrow.", "Nothing tests how far the two crystals would react in time, or whether this interface could be grown. Other faces, endings or oxygen contents can give very different values."], "substrate": {"formula": "CdP2", "space_group": "Pna2_1", "lattice_lengths_A": [9.919, 5.402, 5.17], "face": "(100)", "cells_in_the_ending": 1, "outer_planes_before_relaxing": "Cd, P at 0.3 Å, P₂ at 1.5 Å, P at 2.7 Å", "on_the_relaxed_bare_face": "each element's outermost atom lies at a depth of 0.0 Å for P and 0.3 Å for Cd", "hse06_gap_eV": 2.12, "r2scan_rvv10_gap_without_spin_orbit_coupling_eV": 1.6, "spin_orbit_coupling_included": true, "bare_ionisation_energy_eV": 5.07, "bare_electron_affinity_eV": 2.95}, "film": {"formula": "MnSe", "space_group": "Fm-3m", "lattice_lengths_A": [5.398, 5.398, 5.398], "face": "(100)", "cells_in_the_ending": 1, "outer_planes_before_relaxing": "Mn₂Se₂, Mn₂Se₂ at 2.7 Å", "on_the_relaxed_bare_face": "each element's outermost atom lies at a depth of 0.0 Å for Se and 0.3 Å for Mn", "space_group_note": "The group is that without the spins. The cell was relaxed in a magnetic order of lower symmetry.", "note": "The lattice lengths are the unstrained crystal's, and the bare levels the strained film's.", "hse06_gap_eV": 2.2, "r2scan_rvv10_gap_without_spin_orbit_coupling_eV": 1.45, "spin_orbit_coupling_included": true, "bare_ionisation_energy_eV": 4.98, "bare_electron_affinity_eV": 2.78}, "fit": "2 cells of MnSe(100) on 2 of CdP₂(100), with [011] along [01-1], in 55.9 Å² and 120 atoms; the film is strained by +0.1% and −4.2% in the plane and +1.4% along its normal", "values": {"valence_offset_eV": 0.24, "conduction_offset_eV": 0.32, "work_of_separation_J_per_m2": 0.66, "shortest_distance_across_A": 2.61, "interface_dipole_eV": 0.15, "alignment": "staggered (type II), with the lower conduction edge in CdP₂ and the higher valence edge in MnSe"}, "standard_errors": {}, "definitions": {"valence_offset_eV": "The film's valence edge less the substrate's.", "conduction_offset_eV": "The film's conduction edge less the substrate's.", "work_of_separation_J_per_m2": "The energy to part the interface into two relaxed slabs, with the film still strained.", "shortest_distance_across_A": "The shortest distance between an atom of the substrate and one of the film.", "interface_dipole_eV": "How far joining raises the film's levels against the substrate's, from where a common vacuum level puts them."}, "search": ["the learned potential PET-MAD, with D3's dispersion, relaxed 32 placings, and has a work of separation of 0.62 J/m² for this one", "CdP₂ ends, before relaxing and in one cell of its face, in Cd, P at 0.3 Å, P₂ at 1.5 Å, P at 2.7 Å", "MnSe ends, before relaxing and in one cell of its face, in Mn₂Se₂, Mn₂Se₂ at 2.7 Å", "the potential has no spin, and was given Mg in place of Mn"], "other_endings": [], "bonding": "shortest distance across 2.61 Å (Mn–P, the film's atom first); contacts within 1.17 times their covalent radii and 0.7 Å of both atoms' shortest: Mn–P 3.6 per nm² at 2.61 Å, Se–Cd 3.6 per nm² at 3.04 Å, Mn–Cd 3.6 per nm² at 3.30 Å", "magnetism": ["bulk MnSe is antiferromagnetic, with 4.4 µB on Mn, which came lowest from 3 collinear starts in VASP's r²SCAN before it was relaxed, by 59 meV for each magnetic atom; longer and non-collinear orders weren't tried, and the real crystal's may differ", "in our DFT code's spheres, which differ from VASP's, its magnetic atoms nearest the interface have 4.2 to 4.3 µB on Mn, against 4.3 µB on Mn at the bare face; inside the slab they have 4.3 µB on Mn", "MnSe's cells are counted as magnetic ones, and its slab's moments needn't cancel", "MnSe's spin–orbit shifts are for one arbitrary direction of its spins", "with spins started as in the bulk, the joined cell has 0.0 µB, and its parts 0.0"], "moments_of_the_structures_atoms_bohr_magnetons": [-0.0, -0.0, 0.0, -0.0, 0.0, -0.0, 0.0, 0.0, -0.0, 0.0, 0.0, 0.0, -0.0, -0.0, -0.0, 0.0, 0.0, -0.0, 0.0, 0.0, 0.0, -0.01, 0.01, -0.0, -0.0, 0.0, 0.0, 0.0, -0.0, 0.0, -0.0, -0.0, 0.0, -0.0, -0.0, -0.0, 0.0, 0.0, 0.0, -0.0, -0.0, 0.0, -0.0, -0.0, -0.0, 0.01, -0.01, 0.0, 4.31, 0.02, -4.31, -0.02, 4.3, -0.01, -4.3, 0.01, 4.28, 0.0, -4.28, -0.0, 4.28, -0.0, -4.28, 0.0, 4.28, 0.0, -4.28, -0.0, 4.28, -0.0, -4.28, -0.0, 4.28, 0.0, -4.27, 0.0, 4.28, 0.01, -4.28, 0.0, 4.23, -0.01, -4.23, 0.01, 4.31, 0.02, -4.31, -0.02, 4.3, -0.01, -4.3, 0.01, 4.28, 0.0, -4.28, -0.0, 4.28, -0.0, -4.28, 0.0, 4.28, 0.0, -4.28, -0.0, 4.28, 0.0, -4.28, 0.0, 4.27, -0.0, -4.28, -0.0, 4.28, -0.0, -4.28, -0.01, 4.26, -0.01, -4.26, 0.01], "structure": {"cell_A": [[5.17, 5.402, 0.0], [-5.17, 5.402, 0.0], [0.0, 0.0, 56.0]], "symbols": "Cd P P P P Cd Cd P P P P Cd Cd P P P P Cd Cd P P P P Cd Cd P P P P Cd Cd P P P P Cd Cd P P P P Cd Cd P P P P Cd Mn Se Mn Se Mn Se Mn Se Mn Se Mn Se Mn Se Mn Se Mn Se Mn Se Mn Se Mn Se Mn Se Mn Se Mn Se Mn Se Mn Se Mn Se Mn Se Mn Se Mn Se Mn Se Mn Se Mn Se Mn Se Mn Se Mn Se Mn Se Mn Se Mn Se Mn Se Mn Se Mn Se Mn Se Mn Se Mn Se", "substrate_atoms": 48, "positions_from_the_learned_potential_A": [[-2.38, 6.05, 7.09], [-0.65, 7.9, 6.8], [3.41, 3.84, 8.1], [0.71, 1.5, 8.25], [1.79, 3.02, 9.36], [0.01, 4.85, 9.7], [-2.58, 7.56, 11.59], [-0.79, 5.72, 11.92], [3.36, 4.18, 13.05], [0.77, 1.23, 13.17], [1.79, 5.08, 14.3], [0.0, 3.24, 14.63], [-2.58, 5.94, 16.55], [-0.79, 7.79, 16.88], [3.36, 3.93, 18.01], [0.77, 1.48, 18.13], [1.79, 3.02, 19.25], [0.0, 4.86, 19.59], [-2.57, 7.58, 21.5], [-0.82, 5.71, 21.81], [3.36, 4.18, 22.99], [0.79, 1.19, 23.02], [1.88, 5.22, 24.25], [0.22, 3.3, 24.34], [2.79, 6.05, 7.09], [-0.65, 2.5, 6.8], [-1.76, 3.84, 8.1], [0.71, 6.9, 8.25], [1.79, 8.42, 9.36], [0.01, 10.25, 9.7], [2.59, 7.56, 11.59], [4.38, 5.72, 11.92], [-1.81, 4.18, 13.05], [0.77, 6.63, 13.17], [-3.38, 5.08, 14.3], [0.0, 8.64, 14.63], [2.59, 5.94, 16.55], [-0.79, 2.38, 16.88], [-1.81, 3.93, 18.01], [0.77, 6.88, 18.13], [1.79, 8.42, 19.25], [0.0, 10.26, 19.59], [2.6, 7.58, 21.5], [4.35, 5.71, 21.81], [-1.81, 4.18, 22.99], [0.79, 6.59, 23.02], [-3.29, 5.22, 24.25], [0.22, 8.7, 24.34], [-1.12, 2.44, 48.95], [4.05, 5.14, 49.2], [-3.71, 5.15, 48.95], [1.46, 7.84, 49.2], [4.05, 5.15, 46.42], [-3.7, 5.14, 46.29], [1.47, 7.85, 46.42], [-1.12, 2.44, 46.29], [-3.7, 5.15, 43.56], [1.47, 7.85, 43.56], [-1.12, 2.44, 43.56], [4.05, 5.15, 43.56], [1.47, 7.84, 40.82], [-1.11, 2.44, 40.82], [4.06, 5.14, 40.82], [-3.7, 5.14, 40.82], [-1.11, 2.44, 38.08], [4.06, 5.14, 38.08], [-3.7, 5.14, 38.08], [1.47, 7.84, 38.08], [4.06, 5.14, 35.35], [-3.69, 5.14, 35.35], [1.48, 7.84, 35.35], [-1.11, 2.43, 35.35], [-3.69, 5.13, 32.61], [1.48, 7.83, 32.61], [-1.1, 2.43, 32.61], [4.07, 5.13, 32.61], [1.46, 7.86, 29.87], [-1.13, 2.41, 29.88], [4.09, 5.11, 29.8], [-3.67, 5.15, 29.8], [-1.16, 2.36, 27.31], [4.12, 5.08, 27.03], [-1.16, 7.76, 27.31], [1.43, 7.85, 26.9], [1.46, 5.15, 48.95], [1.47, 2.44, 49.2], [-1.12, 7.85, 48.95], [-1.12, 5.14, 49.2], [1.47, 2.44, 46.42], [-1.12, 7.84, 46.29], [-1.12, 5.14, 46.42], [1.47, 5.14, 46.29], [-1.12, 7.85, 43.56], [-1.12, 5.15, 43.56], [1.47, 5.15, 43.56], [1.47, 2.44, 43.56], [-1.11, 5.14, 40.82], [1.47, 5.14, 40.82], [1.47, 2.44, 40.82], [-1.11, 7.84, 40.82], [1.47, 5.14, 38.08], [1.47, 2.44, 38.08], [-1.11, 7.84, 38.08], [-1.11, 5.14, 38.08], [1.48, 2.43, 35.35], [-1.11, 7.84, 35.35], [-1.11, 5.14, 35.35], [1.48, 5.14, 35.35], [-1.1, 7.83, 32.61], [-1.1, 5.13, 32.61], [1.48, 5.13, 32.61], [1.48, 2.43, 32.61], [-1.08, 5.11, 29.8], [1.5, 5.15, 29.8], [1.46, 2.45, 29.87], [-1.13, 7.81, 29.88], [1.55, 5.18, 26.99], [1.43, 2.45, 26.9], [-3.62, 5.18, 26.99], [-1.04, 5.08, 27.03]], "relaxed_positions_A": [[-2.38, 6.05, 7.09], [-0.65, 7.9, 6.8], [3.41, 3.84, 8.1], [0.71, 1.5, 8.25], [1.79, 3.02, 9.36], [0.01, 4.85, 9.7], [-2.58, 7.56, 11.59], [-0.79, 5.72, 11.92], [3.36, 4.18, 13.05], [0.77, 1.23, 13.17], [1.79, 5.08, 14.3], [0.0, 3.24, 14.63], [-2.58, 5.94, 16.55], [-0.79, 7.79, 16.88], [3.36, 3.93, 18.01], [0.77, 1.48, 18.13], [1.79, 3.02, 19.25], [0.0, 4.86, 19.59], [-2.59, 7.56, 21.52], [-0.83, 5.68, 21.84], [3.29, 4.18, 23.02], [0.75, 1.21, 23.07], [1.84, 5.23, 24.3], [0.13, 3.31, 24.39], [2.79, 6.05, 7.09], [-0.65, 2.5, 6.8], [-1.76, 3.84, 8.1], [0.71, 6.9, 8.25], [1.79, 8.42, 9.36], [0.01, 10.25, 9.7], [2.59, 7.56, 11.59], [4.38, 5.72, 11.92], [-1.81, 4.18, 13.05], [0.77, 6.63, 13.17], [-3.38, 5.08, 14.3], [0.0, 8.64, 14.63], [2.59, 5.94, 16.55], [-0.79, 2.38, 16.88], [-1.81, 3.93, 18.01], [0.77, 6.88, 18.13], [1.79, 8.42, 19.25], [0.0, 10.26, 19.59], [2.58, 7.56, 21.52], [4.34, 5.68, 21.84], [-1.88, 4.18, 23.02], [0.75, 6.61, 23.07], [-3.33, 5.23, 24.3], [0.13, 8.71, 24.39], [-1.11, 2.43, 48.89], [4.07, 5.13, 49.13], [-3.69, 5.13, 48.89], [1.48, 7.83, 49.13], [4.07, 5.13, 46.36], [-3.69, 5.13, 46.22], [1.48, 7.83, 46.36], [-1.1, 2.43, 46.22], [-3.69, 5.13, 43.49], [1.48, 7.83, 43.49], [-1.1, 2.43, 43.49], [4.07, 5.13, 43.49], [1.49, 7.83, 40.75], [-1.1, 2.43, 40.75], [4.07, 5.13, 40.75], [-3.68, 5.13, 40.75], [-1.1, 2.43, 38.02], [4.07, 5.13, 38.02], [-3.68, 5.13, 38.02], [1.49, 7.83, 38.02], [4.08, 5.12, 35.28], [-3.68, 5.12, 35.28], [1.49, 7.82, 35.28], [-1.09, 2.42, 35.28], [-3.68, 5.12, 32.54], [1.49, 7.82, 32.54], [-1.09, 2.42, 32.54], [4.08, 5.12, 32.54], [1.44, 7.87, 29.75], [-1.13, 2.42, 29.86], [4.11, 5.12, 29.75], [-3.66, 5.15, 29.79], [-1.08, 2.35, 27.31], [4.17, 5.09, 27.04], [-1.08, 7.76, 27.31], [1.49, 7.86, 26.97], [1.48, 5.13, 48.89], [1.48, 2.43, 49.13], [-1.11, 7.83, 48.89], [-1.11, 5.13, 49.13], [1.48, 2.43, 46.36], [-1.1, 7.83, 46.22], [-1.1, 5.13, 46.36], [1.48, 5.13, 46.22], [-1.1, 7.83, 43.49], [-1.1, 5.13, 43.49], [1.48, 5.13, 43.49], [1.48, 2.43, 43.49], [-1.1, 5.13, 40.75], [1.49, 5.13, 40.75], [1.49, 2.43, 40.75], [-1.1, 7.83, 40.75], [1.49, 5.13, 38.02], [1.49, 2.43, 38.02], [-1.1, 7.83, 38.02], [-1.1, 5.13, 38.02], [1.49, 2.42, 35.28], [-1.09, 7.82, 35.28], [-1.09, 5.12, 35.28], [1.49, 5.12, 35.28], [-1.09, 7.82, 32.54], [-1.09, 5.12, 32.54], [1.49, 5.12, 32.54], [1.49, 2.42, 32.54], [-1.06, 5.12, 29.75], [1.51, 5.15, 29.79], [1.44, 2.46, 29.75], [-1.13, 7.82, 29.86], [1.6, 5.18, 26.9], [1.49, 2.45, 26.97], [-3.57, 5.18, 26.9], [-1.0, 5.09, 27.04]], "largest_force_eV_per_A": 0.046}, "run_times": ["structure search with the learned potential PET-MAD and D3 (120 atoms): 179 s on 16 vCPUs (AMD EPYC).", "r²SCAN+rVV10 potentials and edges of a bulk crystal in our DFT code, 2 runs (4 to 12 atoms): 7 to 10 s each on 16 vCPUs (AMD EPYC).", "HSE06 band edges of a bulk crystal in our DFT code, 2 runs (4 to 12 atoms): 13 to 18 s each on 16 vCPUs (AMD EPYC).", "r²SCAN+rVV10 relaxation of a slab in our DFT code, 3 runs (48 to 120 atoms): 25 to 373 s each on 16 vCPUs (AMD EPYC).", "r²SCAN+rVV10 single point of a slab in our DFT code (120 atoms): 254 s on 60 vCPUs (AMD EPYC).", "r²SCAN+rVV10 single point of a slab in our DFT code, 2 runs (48 to 72 atoms): 31 to 270 s each on 16 vCPUs (AMD EPYC)."]}